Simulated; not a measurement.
{"material": "Pn-3m Cu₂O(110) on R3m GeTe(11-20)", "family": "junctions of semiconductors and insulators", "design": {"substrate": "GeTe", "film": "Cu2O", "fit": 1}, "method": "One abrupt interface between two stoichiometric slabs in vacuum, at 0 K, with the film strained to the substrate. Indices are on the axes of each space group's standard setting. Each crystal was relaxed beforehand in r²SCAN+rVV10 in VASP. The learned potential PET-MAD ranked its faces and endings, and with D3 chose the arrangement, and but for magnetic metals and some other magnets set the film's thinning and inner displacements and each slab's far face, which DFT holds as they are. r²SCAN+rVV10 in our DFT code (PAW, 480 eV, dipole correction) relaxed up to 6 Å on each side of the interface, and the same atoms of each slab alone, for up to three pairs of endings. The values are those of the pair with the highest work of separation less the cost of its two cuts, which is the potential's. That pair's bare film is then compared, by its shape, with a table, made once beforehand, of the substrates that this library's calculations relaxed for the same cut of its face. Here the most like of them lies clearly above the lowest in a cell that tiles this one, of those with no more paired anions. So the film is also started from that lowest slab, strained to fit, and relaxed and run in the same way as the search's. It ends 0.14 J/m² lower, so the work of separation, the film's bare levels and the dipole are that film's. The field that carries the film's band edges to the interface in the joined cell is still fitted with the search's own film. Band edges are those of the unstrained bulk crystals in HSE06, plus any spin–orbit shift, lined up by the atoms' potentials in each slab's middle, and followed to the interface along any field there. The spin–orbit shifts of GeTe are HSE06's own, on that build. They're how far the whole zone's edges move, against the mean potential, when the coupling is turned on. The spin–orbit shifts of Cu₂O are from r²SCAN in VASP.", "check_against_measurements": {"summary": "The valence offsets were compared with published measurements on 103 pairs, whatever face was measured, and the conduction offsets on 40, many of them derived from measured gaps. They were 0.91 and 0.93 eV off (root mean square). Half of the valence offsets were within 0.38 eV, but 19 missed by over 1 eV, and the worst by 3.9 eV. Sorted afterwards, those with a face that is said to be made neutral by a partly filled plane, or with a warning of a field, did no better than predicting no change, and those with a gap of over 6 eV were about 1.2 eV off. The work and the dipole are unchecked. About a fifth of the library was added after this comparison: most of its magnets, ordered alloys and semimetals, every crystal of over 24 atoms, and those with Pr, Nd or a noble gas.", "properties": {"valence offset": {"bar": "missed, with a mean error in a change of 0.92 eV, against a bar of 0.35 and 1.76 for predicting no change", "least_change_taken_as_resolved": "0.95 eV"}, "conduction offset": {"bar": "missed, with a mean error in a change of 0.70 eV, against a bar of 0.35 and 1.42 for predicting no change", "least_change_taken_as_resolved": "0.95 eV"}}}, "known_limit": "Our DFT code often warns that a k-mesh, which is shifted off Γ, lacks the crystal's symmetry. For 107 bulk crystals with that warning, the HSE06 gaps were within 0.1 eV of VASP's. Its effect on the slabs is untested.", "warnings": ["Nothing tests how far the two crystals would react in time, or whether this interface could be grown. Other faces, endings or oxygen contents can give very different values."], "caution": "Some of these results are doubtful; see the notes after them.", "substrate": {"formula": "GeTe", "space_group": "R3m", "lattice_lengths_A": [4.177, 4.177, 10.751], "face": "(11-20)", "cells_in_the_ending": 1, "outer_planes_before_relaxing": "GeTe, GeTe at 2.1 Å", "on_the_relaxed_bare_face": "each element's outermost atom lies at a depth of 0.0 Å for Te and 0.2 Å for Ge", "hse06_gap_eV": 0.6, "r2scan_rvv10_gap_without_spin_orbit_coupling_eV": 0.55, "spin_orbit_coupling_included": true, "bare_ionisation_energy_eV": 4.68, "bare_electron_affinity_eV": 4.08}, "film": {"formula": "Cu2O", "space_group": "Pn-3m", "lattice_lengths_A": [4.24, 4.24, 4.24], "face": "(110)", "cells_in_the_ending": 1, "outer_planes_before_relaxing": "Cu, Cu₂O₂ at 1.5 Å, Cu₂ at 3.0 Å (the cut goes through a plane of Cu₂, and leaves it partly filled, with Cu)", "on_the_relaxed_bare_face": "each element's outermost atom lies at a depth of 0.0 Å for Cu and 0.4 Å for O", "note": "The lattice lengths are the unstrained crystal's, and the bare levels the strained film's.", "hse06_gap_eV": 1.95, "r2scan_rvv10_gap_without_spin_orbit_coupling_eV": 0.79, "spin_orbit_coupling_included": true, "bare_ionisation_energy_eV": 5.27, "bare_electron_affinity_eV": 3.32}, "fit": "1 cell of Cu₂O(110) on 1 of GeTe(11-20), with [001] along [1-10-1], in 25.9 Å² and 70 atoms; the film is strained by +3.5% and −1.5% in the plane and −1.8% along its normal", "values": {"valence_offset_eV": -0.64, "conduction_offset_eV": 0.71, "work_of_separation_J_per_m2": null, "shortest_distance_across_A": 2.37, "interface_dipole_eV": -0.05, "alignment": "straddling (type I), with the lower conduction edge in GeTe and the higher valence edge in GeTe"}, "standard_errors": {}, "definitions": {"valence_offset_eV": "The film's valence edge less the substrate's.", "conduction_offset_eV": "The film's conduction edge less the substrate's.", "work_of_separation_J_per_m2": "The energy to part the interface into two relaxed slabs, with the film still strained.", "shortest_distance_across_A": "The shortest distance between an atom of the substrate and one of the film.", "interface_dipole_eV": "How far joining raises the film's levels against the substrate's, from where a common vacuum level puts them."}, "search": ["GeTe ends, before relaxing and in one cell of its face, in GeTe, GeTe at 2.1 Å", "Cu₂O ends, before relaxing and in one cell of its face, in Cu, Cu₂O₂ at 1.5 Å, Cu₂ at 3.0 Å (the cut goes through a plane of Cu₂, and leaves it partly filled, with Cu)"], "other_endings": [], "bonding": "shortest distance across 2.37 Å (Cu–Ge, the film's atom first); contacts within 1.17 times their covalent radii and 0.7 Å of both atoms' shortest: Cu–Ge 7.7 per nm² at 2.37–2.77 Å, Cu–Te 3.9 per nm² at 2.50 Å", "structure": {"cell_A": [[4.32, 0.0, 0.0], [0.281, 6.002, 0.0], [0.0, 0.0, 60.48]], "symbols": "Ge Te Ge Te Ge Te Ge Te Ge Te Ge Te Ge Te Ge Te Ge Te Ge Te Ge Te Cu Cu Cu O O Cu Cu Cu Cu O O Cu Cu Cu Cu O O Cu Cu Cu Cu O O Cu Cu Cu Cu O O Cu Cu Cu Cu O O Cu Cu Cu Cu O O Cu Cu Cu Cu O O Cu", "substrate_atoms": 22, "positions_from_the_learned_potential_A": [[4.02, 0.07, 8.1], [4.1, 2.76, 7.83], [2.08, 2.94, 9.71], [2.08, 5.78, 9.9], [4.23, 0.08, 12.18], [4.14, 2.79, 12.1], [2.28, 2.99, 14.16], [2.13, 5.79, 14.16], [4.58, 5.99, 16.25], [4.15, 2.79, 16.25], [2.28, 2.99, 18.34], [2.13, 5.79, 18.34], [4.58, 5.99, 20.43], [4.15, 2.79, 20.43], [2.28, 2.99, 22.51], [2.13, 5.79, 22.51], [4.26, 0.03, 24.56], [4.18, 2.8, 24.55], [2.16, 2.93, 26.68], [2.05, 5.76, 26.91], [4.06, 0.13, 28.84], [4.18, 2.77, 28.56], [3.61, 1.65, 52.65], [1.1, 5.98, 51.88], [0.98, 3.13, 51.9], [1.84, 1.51, 52.0], [4.26, 4.6, 52.01], [3.12, 4.53, 50.59], [2.75, 1.48, 50.36], [0.86, 2.99, 49.06], [0.75, 0.02, 49.06], [2.0, 4.45, 49.12], [4.04, 1.54, 49.03], [2.89, 1.49, 47.61], [3.03, 4.49, 47.61], [0.95, 5.98, 46.14], [0.81, 2.99, 46.14], [1.8, 1.44, 46.14], [4.13, 4.53, 46.14], [3.04, 4.49, 44.67], [2.89, 1.48, 44.67], [0.81, 2.98, 43.19], [0.95, 5.99, 43.19], [1.94, 4.44, 43.19], [3.99, 1.53, 43.19], [2.89, 1.49, 41.72], [3.03, 4.49, 41.72], [0.95, 5.98, 40.25], [0.81, 2.99, 40.25], [1.8, 1.44, 40.25], [4.13, 4.53, 40.25], [3.04, 4.49, 38.78], [2.89, 1.48, 38.78], [0.81, 2.98, 37.31], [0.95, 5.99, 37.3], [1.94, 4.44, 37.3], [3.99, 1.53, 37.3], [2.89, 1.49, 35.83], [3.03, 4.49, 35.83], [0.95, 5.98, 34.38], [0.8, 2.99, 34.39], [1.78, 1.44, 34.39], [4.13, 4.54, 34.38], [3.0, 4.49, 32.93], [2.94, 1.48, 32.96], [0.85, 2.97, 31.6], [0.94, 5.98, 31.47], [1.96, 4.45, 31.42], [4.06, 1.53, 31.55], [3.49, 4.45, 30.27]], "relaxed_positions_A": [[4.02, 0.07, 8.1], [4.1, 2.76, 7.83], [2.08, 2.94, 9.71], [2.08, 5.78, 9.9], [4.23, 0.08, 12.18], [4.14, 2.79, 12.1], [2.28, 2.99, 14.16], [2.13, 5.79, 14.16], [4.58, 5.99, 16.25], [4.15, 2.79, 16.25], [2.28, 2.99, 18.34], [2.13, 5.79, 18.34], [4.58, 5.99, 20.43], [4.15, 2.79, 20.43], [2.28, 2.99, 22.51], [2.13, 5.79, 22.51], [4.26, 0.03, 24.57], [4.17, 2.78, 24.56], [2.16, 2.96, 26.67], [2.04, 5.78, 26.85], [4.06, 0.13, 28.82], [4.16, 2.76, 28.58], [3.63, 1.64, 52.66], [1.11, 5.97, 51.9], [0.99, 3.12, 51.91], [1.86, 1.5, 52.02], [4.27, 4.59, 52.02], [3.13, 4.52, 50.6], [2.76, 1.47, 50.37], [0.88, 2.98, 49.07], [0.77, 0.01, 49.07], [2.01, 4.44, 49.13], [4.05, 1.53, 49.04], [2.91, 1.48, 47.62], [3.05, 4.48, 47.62], [0.96, 5.97, 46.15], [0.82, 2.98, 46.15], [1.81, 1.43, 46.15], [4.14, 4.52, 46.15], [3.05, 4.48, 44.68], [2.9, 1.48, 44.68], [0.82, 2.97, 43.21], [0.96, 5.98, 43.2], [1.95, 4.43, 43.21], [4.0, 1.52, 43.21], [2.91, 1.48, 41.73], [3.05, 4.48, 41.73], [0.96, 5.97, 40.26], [0.82, 2.98, 40.26], [1.81, 1.43, 40.26], [4.14, 4.52, 40.26], [3.05, 4.48, 38.79], [2.9, 1.48, 38.79], [0.82, 2.97, 37.32], [0.96, 5.98, 37.32], [1.95, 4.43, 37.32], [4.0, 1.52, 37.32], [2.91, 1.48, 35.84], [3.05, 4.48, 35.85], [0.96, 5.98, 34.4], [0.83, 2.98, 34.39], [1.81, 1.43, 34.38], [4.15, 4.53, 34.39], [3.01, 4.51, 32.93], [2.97, 1.48, 32.95], [0.86, 3.02, 31.62], [0.94, 6.01, 31.44], [1.97, 4.49, 31.42], [4.07, 1.57, 31.53], [3.5, 4.46, 30.28]], "largest_force_eV_per_A": 0.023}, "notes_on_the_results": {"warnings": ["Cu₂O's bare levels, and so the dipole, are those of its partly filled plane, and may be far from a real surface's. So may the line-up, where the crystals hardly bond.", "Alone, the slab of Cu₂O has rearranged, moving an atom of Cu by 1.8 Å. Its bare levels are that slab's, and the work is measured against it.", "The joined cell is the search's own, and wasn't started again from the lower bare film, so it may not be the lowest. A lower one would have a higher work, and could have another line-up and dipole.", "The comparison with measurements had each search's own bare slabs and joined cell, so it doesn't test a work that is found this way.", "The comparison with measurements had no search of the whole zone, and took every spin–orbit shift from r²SCAN, so it doesn't test how the edges of GeTe are found here."], "why_null": "Values of work_of_separation_J_per_m2 that aren't known to be sound are left out."}, "run_times": ["structure search with the learned potential PET-MAD and D3 (70 atoms): 150 s on 16 vCPUs (AMD EPYC).", "r²SCAN+rVV10 potentials and edges of a bulk crystal in our DFT code, 2 runs (2 to 6 atoms): 6 to 11 s each on 16 vCPUs (AMD EPYC).", "HSE06 band edges of a bulk crystal in our DFT code, 2 runs (2 to 6 atoms): 9 to 11 s each on 16 vCPUs (AMD EPYC).", "r²SCAN+rVV10 relaxation of a slab in our DFT code, 3 runs (22 to 70 atoms): 43 to 230 s each on 16 vCPUs (AMD EPYC).", "r²SCAN+rVV10 single point of a slab in our DFT code, 3 runs (22 to 70 atoms): 21 to 115 s each on 16 vCPUs (AMD EPYC).", "r²SCAN+rVV10 relaxation of the film that starts from the table's slab in our DFT code (48 atoms): 90 s on 16 vCPUs (Intel Xeon).", "r²SCAN+rVV10 single point of the film that starts from the table's slab in our DFT code (48 atoms): 34 s on 16 vCPUs (Intel Xeon).", "HSE06 band edges of GeTe, at listed points and over the zone, in our DFT code (2 atoms): 11 s on 16 vCPUs (AMD EPYC).", "HSE06 band edges of GeTe over the zone, without and with spin–orbit coupling, each started from r²SCAN, in our DFT code (2 atoms): 110 s on 16 vCPUs (Intel Xeon).", "HSE06 band edges of Cu₂O, at listed points and over the zone, in our DFT code (6 atoms): 9 s on 16 vCPUs (AMD EPYC)."]}